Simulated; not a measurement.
{"material": "Im-3m Ta(110) on P2₁/m HfS₃(001)", "family": "metals on semiconductors and insulators", "design": {"substrate": "HfS3", "film": "Ta", "fit": 1}, "method": "One abrupt interface between two stoichiometric slabs in vacuum, at 0 K, with the film strained to the substrate. Indices are on the axes of each space group's standard setting. Each crystal was relaxed beforehand in r²SCAN+rVV10 in VASP. The learned potential PET-MAD ranked its faces and endings, and with D3 chose the arrangement, and but for magnetic metals and some other magnets set the film's thinning and inner displacements and each slab's far face, which DFT holds as they are. r²SCAN+rVV10 in our DFT code (PAW, 480 eV, dipole correction) relaxed up to 6 Å on each side of the interface, and the same atoms of each slab alone, for up to three pairs of endings. The values are those of the pair with the highest work of separation less the cost of its two cuts, which is the potential's less what the bare slabs gain in DFT. Band edges are those of the unstrained bulk crystals in HSE06, plus any spin–orbit shift from r²SCAN in VASP, lined up by the atoms' potentials in each slab's middle, and followed to the interface along any field there.", "check_against_measurements": {"summary": "The barriers were compared with published measurements on 249 pairs, whatever face was measured and with a pair's two barriers related by its measured gap, and were 0.45 eV off for electrons and 0.53 for holes (root mean square), with the largest misses on wide gaps. Their differences between two substrates under one metal beat predicting none, though for electrons only narrowly without the gaps of over 5 eV, but those between two metals on one substrate didn't: they were 0.44 eV off against 0.38, though 70% of those measured at 0.2 eV or more had the right sign. The works were compared with those of 62 pairs, mostly from liquid drops on ceramics or glass and then raised by 28% (the median by which the solid metals' calculated surface energies exceed their liquids' measured surface tensions), and were 0.76 J/m² too high on average, most of all on nitrides, SiC and diamond, and their differences were worse than predicting none (1.04 against 0.54 J/m²). The dipole is unchecked. Where two metals' barriers were calculated to differ by 0.65 eV or more, the measured difference was typically a third of that, so a ranking of metals is the calculation's, and may not hold in real contacts. The 25 electron barriers that were calculated at 0.6 eV or less, with 1.5 eV or more for holes, were 0.5 eV too low on average. About a fifth of the library was added after this comparison: most of its magnets, ordered alloys and semimetals, every crystal of over 24 atoms, and those with Pr, Nd or a noble gas. Eleven electron barriers with those metals, seven of them Cr's, were then 0.77 eV off, or 0.43 without Cr on BN, which was 2.2 eV too low. Three more were stopped unfinished.", "properties": {"electron barrier": {"bar": "missed, with an error in a change of substrate of 0.63 eV, against a bar of 0.40 and 1.31 for predicting no change", "least_change_taken_as_resolved": "0.65 eV"}, "hole barrier": {"bar": "missed, with an error in a change of substrate of 0.80 eV, against a bar of 0.40 and 1.71 for predicting no change", "least_change_taken_as_resolved": "0.8 eV"}}, "failed": {"a barrier's change between two metals on one substrate": "an error of 0.44 eV, against a bar of 0.40 and 0.38 for predicting no change", "work of separation": "an error in a change of 1.04 J/m², against a bar of 0.45 and 0.54 for predicting no change"}}, "warnings": ["Nothing tests whether the two crystals would react, or whether this interface could be grown. Other faces, endings or oxygen contents can give very different values."], "caution": "Some of these results are doubtful; see the notes after them.", "substrate": {"formula": "HfS3", "space_group": "P2_1/m", "lattice_lengths_A": [5.096, 3.591, 8.996], "face": "(001)", "cells_in_the_ending": 1, "outer_planes_before_relaxing": "S₂, Hf at 1.6 Å, S at 2.5 Å", "hse06_gap_eV": 1.94, "r2scan_rvv10_gap_without_spin_orbit_coupling_eV": 1.41, "spin_orbit_coupling_included": true, "bare_ionisation_energy_eV": 6.54, "bare_electron_affinity_eV": 4.6}, "film": {"formula": "Ta", "space_group": "Im-3m", "lattice_lengths_A": [3.294, 3.294, 3.294], "face": "(110)", "cells_in_the_ending": 1, "outer_planes_before_relaxing": "Ta, Ta at 2.3 Å", "note": "The lattice lengths are the unstrained crystal's, and the bare levels the strained film's.", "bare_work_function_eV": 4.83}, "fit": "9 cells of Ta(110) on 4 of HfS₃(001), with [1-11] along [1-20], in 73.2 Å² and 141 atoms; the film is strained by +3.1% and +2.8% in the plane and −3.2% along its normal", "values": {"electron_barrier_eV": -0.01, "hole_barrier_eV": 1.94, "work_of_separation_J_per_m2": 3.54, "shortest_distance_across_A": 2.34, "interface_dipole_eV": 0.24}, "standard_errors": {"electron_barrier_eV": 0.2, "hole_barrier_eV": 0.2, "interface_dipole_eV": 0.2}, "definitions": {"electron_barrier_eV": "The substrate's conduction edge less the Fermi level.", "hole_barrier_eV": "The Fermi level less the substrate's valence edge.", "work_of_separation_J_per_m2": "The energy to part the interface into two relaxed slabs, with the film still strained.", "shortest_distance_across_A": "The shortest distance between an atom of the substrate and one of the film.", "interface_dipole_eV": "How far joining raises the film's levels against the substrate's, from where a common vacuum level puts them.", "standard_errors": "Rough allowances for tied endings, a field in a slab, charge in r²SCAN's bands or a semimetal's gap on the k-mesh. They aren't statistical, and leave out the method's own error."}, "search": ["the learned potential PET-MAD, with D3's dispersion, relaxed 32 placings, and has a work of separation of 3.83 J/m² for this one", "HfS₃ ends, before relaxing and in one cell of its face, in S₂, Hf at 1.6 Å, S at 2.5 Å"], "other_endings": [], "bonding": "shortest distance across 2.34 Å (Ta–S, the film's atom first); contacts within 1.17 times their covalent radii and 0.7 Å of both atoms' shortest: Ta–S 32.8 per nm² at 2.34–2.85 Å", "structure": {"cell_A": [[7.182, 5.096, 0.0], [-7.182, 5.096, 0.0], [0.0, 0.0, 48.0]], "symbols": "S S Hf S S Hf S S S S Hf S S Hf S S S S Hf S S Hf S S S S Hf S S Hf S S S S Hf S S Hf S S S S Hf S S Hf S S S S Hf S S Hf S S S S Hf S S Hf S S S S Hf S S Hf S S S S Hf S S Hf S S S S Hf S S Hf S S S S Hf S S Hf S S Ta Ta Ta Ta Ta Ta Ta Ta Ta Ta Ta Ta Ta Ta Ta Ta Ta Ta Ta Ta Ta Ta Ta Ta Ta Ta Ta Ta Ta Ta Ta Ta Ta Ta Ta Ta Ta Ta Ta Ta Ta Ta Ta Ta Ta", "substrate_atoms": 96, "positions_from_the_learned_potential_A": [[4.49, 4.94, 6.64], [-2.7, 7.01, 6.65], [-0.9, 5.97, 8.2], [-0.9, 8.52, 9.1], [-2.69, 5.97, 10.05], [4.49, 3.42, 10.95], [-0.9, 7.48, 12.49], [-0.9, 9.55, 12.51], [-2.69, 6.12, 15.55], [-2.69, 8.19, 15.57], [-0.9, 7.15, 17.11], [6.28, 4.6, 18.01], [-2.69, 7.15, 18.96], [4.49, 4.6, 19.87], [-0.9, 8.65, 21.41], [-0.9, 5.63, 21.43], [-2.69, 7.3, 24.47], [4.49, 4.28, 24.48], [-0.9, 8.33, 26.03], [-0.85, 5.79, 26.97], [4.51, 3.2, 27.88], [-2.62, 5.67, 28.77], [3.66, 4.12, 30.78], [-1.01, 7.14, 30.44], [0.9, 4.94, 6.64], [0.89, 1.92, 6.65], [-4.49, 5.97, 8.2], [2.69, 3.43, 9.1], [0.9, 0.87, 10.05], [0.9, 3.42, 10.95], [2.69, 2.38, 12.49], [2.69, 4.45, 12.51], [0.9, 1.02, 15.55], [0.9, 3.1, 15.57], [2.69, 2.05, 17.11], [2.69, 4.6, 18.01], [0.9, 2.05, 18.96], [0.9, 4.6, 19.87], [2.69, 3.56, 21.41], [-4.49, 5.63, 21.43], [0.9, 2.2, 24.47], [0.9, 4.28, 24.48], [2.69, 3.23, 26.03], [-4.45, 5.75, 26.93], [0.88, 3.25, 27.93], [-6.24, 5.67, 28.72], [0.53, 4.63, 30.91], [-4.46, 6.72, 30.02], [-6.28, 4.94, 6.64], [0.89, 7.01, 6.65], [2.69, 5.97, 8.2], [-4.49, 3.43, 9.1], [0.9, 5.97, 10.05], [0.9, 8.52, 10.95], [2.69, 7.48, 12.49], [-4.49, 4.45, 12.51], [0.9, 6.12, 15.55], [0.9, 8.19, 15.57], [2.69, 7.15, 17.11], [-4.49, 4.6, 18.01], [0.9, 7.15, 18.96], [-6.28, 4.6, 19.87], [-4.49, 3.56, 21.41], [2.69, 5.63, 21.43], [0.9, 7.3, 24.47], [0.9, 9.37, 24.48], [-4.49, 3.23, 26.03], [2.66, 5.77, 26.96], [0.9, 8.33, 27.91], [0.92, 5.87, 28.78], [-5.64, 4.25, 30.91], [2.83, 6.87, 30.32], [-2.69, 4.94, 6.64], [-2.7, 1.92, 6.65], [-0.9, 0.88, 8.2], [-0.9, 3.43, 9.1], [4.49, 5.97, 10.05], [-2.69, 3.42, 10.95], [-0.9, 2.38, 12.49], [-0.9, 4.45, 12.51], [4.49, 6.12, 15.55], [-2.69, 3.1, 15.57], [-0.9, 2.05, 17.11], [-0.9, 4.6, 18.01], [-2.69, 2.05, 18.96], [-2.69, 4.6, 19.87], [-0.9, 3.56, 21.41], [6.28, 5.63, 21.43], [-2.69, 2.2, 24.47], [-2.69, 4.28, 24.48], [-0.9, 3.23, 26.03], [-0.92, 0.67, 26.98], [-2.7, 3.18, 27.86], [4.4, 5.61, 28.79], [-2.29, 4.03, 30.66], [-0.94, 1.03, 30.52], [-4.57, 6.48, 41.36], [-2.98, 5.91, 39.23], [-4.57, 6.47, 36.93], [-2.97, 5.9, 34.67], [-4.6, 6.38, 32.44], [-2.18, 8.18, 41.36], [-0.58, 7.61, 39.23], [-2.18, 8.17, 36.93], [-0.54, 7.62, 34.62], [-2.15, 8.14, 32.43], [0.22, 9.88, 41.36], [-5.37, 4.21, 39.23], [0.21, 9.87, 36.93], [-5.38, 4.22, 34.7], [0.05, 9.99, 32.57], [-1.38, 5.35, 41.36], [0.22, 4.78, 39.23], [-1.38, 5.34, 36.93], [0.21, 4.79, 34.7], [-1.35, 5.43, 32.4], [1.01, 7.05, 41.36], [2.61, 6.48, 39.23], [1.01, 7.04, 36.93], [2.59, 6.47, 34.57], [1.0, 7.0, 32.13], [-3.77, 3.65, 41.36], [-2.18, 3.08, 39.23], [-3.78, 3.64, 36.93], [-2.18, 3.1, 34.63], [-3.84, 3.62, 32.42], [-0.58, 2.52, 41.36], [1.01, 1.95, 39.23], [-0.58, 2.51, 36.93], [0.98, 1.96, 34.65], [-0.63, 2.72, 32.32], [1.81, 4.22, 41.36], [3.41, 3.65, 39.23], [1.81, 4.21, 36.93], [3.48, 3.61, 34.76], [1.99, 4.08, 32.65], [4.21, 5.92, 41.36], [5.8, 5.35, 39.23], [4.2, 5.91, 36.93], [5.73, 5.39, 34.71], [4.23, 5.96, 32.3]], "relaxed_positions_A": [[4.49, 4.94, 6.64], [-2.7, 7.01, 6.65], [-0.9, 5.97, 8.2], [-0.9, 8.52, 9.1], [-2.69, 5.97, 10.05], [4.49, 3.42, 10.95], [-0.9, 7.48, 12.49], [-0.9, 9.55, 12.51], [-2.69, 6.12, 15.55], [-2.69, 8.19, 15.57], [-0.9, 7.15, 17.11], [6.28, 4.6, 18.01], [-2.69, 7.15, 18.96], [4.49, 4.6, 19.87], [-0.9, 8.65, 21.41], [-0.9, 5.63, 21.43], [-2.69, 7.3, 24.47], [4.49, 4.28, 24.48], [-0.9, 8.33, 26.03], [-0.87, 5.79, 26.96], [4.52, 3.21, 27.88], [-2.58, 5.73, 28.84], [3.7, 4.11, 30.79], [-0.93, 7.15, 30.42], [0.9, 4.94, 6.64], [0.89, 1.92, 6.65], [-4.49, 5.97, 8.2], [2.69, 3.43, 9.1], [0.9, 0.87, 10.05], [0.9, 3.42, 10.95], [2.69, 2.38, 12.49], [2.69, 4.45, 12.51], [0.9, 1.02, 15.55], [0.9, 3.1, 15.57], [2.69, 2.05, 17.11], [2.69, 4.6, 18.01], [0.9, 2.05, 18.96], [0.9, 4.6, 19.87], [2.69, 3.56, 21.41], [-4.49, 5.63, 21.43], [0.9, 2.2, 24.47], [0.9, 4.28, 24.48], [2.69, 3.23, 26.03], [-4.42, 5.75, 26.93], [0.87, 3.24, 27.93], [-6.24, 5.69, 28.7], [0.57, 4.6, 30.98], [-4.49, 6.76, 30.01], [-6.28, 4.94, 6.64], [0.89, 7.01, 6.65], [2.69, 5.97, 8.2], [-4.49, 3.43, 9.1], [0.9, 5.97, 10.05], [0.9, 8.52, 10.95], [2.69, 7.48, 12.49], [-4.49, 4.45, 12.51], [0.9, 6.12, 15.55], [0.9, 8.19, 15.57], [2.69, 7.15, 17.11], [-4.49, 4.6, 18.01], [0.9, 7.15, 18.96], [-6.28, 4.6, 19.87], [-4.49, 3.56, 21.41], [2.69, 5.63, 21.43], [0.9, 7.3, 24.47], [0.9, 9.37, 24.48], [-4.49, 3.23, 26.03], [2.65, 5.76, 26.95], [0.89, 8.33, 27.91], [0.9, 5.87, 28.82], [-5.6, 4.33, 30.96], [2.8, 6.87, 30.33], [-2.69, 4.94, 6.64], [-2.7, 1.92, 6.65], [-0.9, 0.88, 8.2], [-0.9, 3.43, 9.1], [4.49, 5.97, 10.05], [-2.69, 3.42, 10.95], [-0.9, 2.38, 12.49], [-0.9, 4.45, 12.51], [4.49, 6.12, 15.55], [-2.69, 3.1, 15.57], [-0.9, 2.05, 17.11], [-0.9, 4.6, 18.01], [-2.69, 2.05, 18.96], [-2.69, 4.6, 19.87], [-0.9, 3.56, 21.41], [6.28, 5.63, 21.43], [-2.69, 2.2, 24.47], [-2.69, 4.28, 24.48], [-0.9, 3.23, 26.03], [-0.94, 0.68, 26.96], [-2.7, 3.19, 27.86], [4.37, 5.64, 28.8], [-2.24, 4.01, 30.66], [-0.92, 1.05, 30.48], [-4.54, 6.45, 41.34], [-2.95, 5.88, 39.22], [-4.54, 6.45, 36.92], [-2.94, 5.87, 34.71], [-4.55, 6.29, 32.46], [-2.15, 8.15, 41.34], [-0.55, 7.58, 39.22], [-2.15, 8.15, 36.92], [-0.52, 7.6, 34.65], [-2.11, 8.13, 32.43], [0.25, 9.85, 41.34], [-5.34, 4.19, 39.22], [0.25, 9.84, 36.92], [-5.36, 4.17, 34.7], [-0.01, 10.0, 32.58], [-1.35, 5.32, 41.34], [0.25, 4.75, 39.22], [-1.35, 5.31, 36.92], [0.25, 4.78, 34.69], [-1.35, 5.44, 32.43], [1.04, 7.02, 41.34], [2.64, 6.45, 39.22], [1.04, 7.01, 36.92], [2.6, 6.44, 34.6], [1.02, 6.99, 32.17], [-3.74, 3.62, 41.34], [-2.15, 3.05, 39.22], [-3.74, 3.62, 36.92], [-2.15, 3.09, 34.67], [-3.79, 3.6, 32.44], [-0.55, 2.49, 41.34], [1.04, 1.92, 39.22], [-0.55, 2.48, 36.92], [1.02, 1.94, 34.63], [-0.65, 2.75, 32.33], [1.84, 4.19, 41.34], [3.44, 3.62, 39.22], [1.84, 4.18, 36.92], [3.51, 3.59, 34.79], [2.08, 4.02, 32.67], [4.24, 5.89, 41.34], [5.83, 5.32, 39.22], [4.24, 5.88, 36.92], [5.76, 5.38, 34.76], [4.26, 5.95, 32.27]], "largest_force_eV_per_A": 0.034}, "notes_on_the_results": {"known_limit": "The crystals have begun to react or mix, which the values include, where atoms have lost at least half of their shortest bonds to their own crystal and are bonded to the other: 8 S of HfS₃ (from S to Ta). Against measurements of liquid metals on crystals with a gap, this method's works of separation did worse than predicting no change. They are those of ideal, clean faces, and can be many times the measured ones, above all on diamond, SiC and nitrides.", "warnings": ["The Fermi level has reached r²SCAN's own conduction band, whose carriers hold it back, so the barriers are less sure. The edges are read just behind the relaxed atoms.", "A negative barrier's size isn't reliable, since the edges were corrected after the charge had settled, and the k-mesh misses the band's extremum. It means that there is little or no barrier, and that the other is about the gap.", "The joined cell has rearranged, moving an atom of S in HfS₃ by 2.7 Å, and another search could end elsewhere."]}, "run_times": ["structure search with the learned potential PET-MAD and D3 (141 atoms): 369 s on 16 vCPUs (AMD EPYC).", "r²SCAN+rVV10 potentials and edges of a bulk crystal in our DFT code (8 atoms): 7 s on 16 vCPUs (Intel Xeon).", "HSE06 band edges of a bulk crystal in our DFT code (8 atoms): 13 s on 16 vCPUs (Intel Xeon).", "r²SCAN+rVV10 relaxation of a slab in our DFT code, 3 runs (45 to 141 atoms): 93 to 2,513 s each on 16 vCPUs (Intel Xeon).", "r²SCAN+rVV10 single point of a slab in our DFT code, 3 runs (45 to 141 atoms): 49 to 1,712 s each on 16 vCPUs (Intel Xeon)."]}